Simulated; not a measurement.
{"formula": "Ag5ScF8", "space_group": "I-4", "property": "band gap", "method": {"name": "HSE06, without phonons or spin–orbit coupling, but for the values that name the coupling", "program": "dft", "known_error": "In our tests on 80 compounds of Cu or Ag, HSE06 missed the measured gap by 0.35 eV on average, and was usually too narrow."}, "notes": ["Coordinates of k are in the reciprocal axes of the conventional cell."], "caution": "The crystal's structure or ground state is in some doubt; see the notes after the results.", "structure": {"cell": {"a": 7.071, "c": 7.222}, "sites": [["Ag", "2a", 0, 0, 0], ["Ag", "8g", 0.094, 0.2521, 0.6671], ["Sc", "2c", 0, 0.5, 0.25], ["F", "8g", 0.0518, 0.329, 0.0016], ["F", "8g", 0.0709, 0.224, 0.3321]], "relaxed_in": "r²SCAN", "starting_structure": "a guess, made by putting other elements into another crystal's structure, and relaxing or resizing it with learned potentials"}, "values": {"band_gap_eV": 2.45, "gap_type": "indirect", "valence_top_at": "zone-boundary point k = (0.5, 0.5, 0)", "conduction_bottom_at": "Γ", "least_direct_gap_eV": 2.63, "least_direct_gap_at": "Γ", "band_gap_with_spin_orbit_eV": 2.41}, "ground_state": {"method": "r²SCAN", "program": "dft", "energy_above_hull_meV_per_atom": 16, "band_gap_eV": 1.11, "magnetic_order": "none"}, "notes_on_the_results": {"notes": ["The gap with spin–orbit coupling is HSE06's, less the 0.04 eV that the coupling takes from the gap in r²SCAN on this structure.", "The remaining notes are on the crystal's structure and ground state.", "Learned potentials relaxed some other structures of this formula and put them higher, and DFT didn't calculate them, so one may still be lower."]}, "run_times": {"this_property": ["HSE06 single point with band energies (14 atoms, 108 k-points, bands at 2 k-points): 40 s on 16 vCPUs (AMD EPYC).", "r²SCAN+SOC single point with band energies (14 atoms, 4×4×4 k-mesh, with a search for the band edges over many further k-points): 23 s on 16 vCPUs (AMD EPYC).", "Together these used 17 vCPU-minutes.", "Of these, the runs added for a study of the band edges with spin–orbit coupling (methods run: r²SCAN+SOC) used 6.1 vCPU-minutes.", "A calculation may also rest on runs that weren't added for it."]}}